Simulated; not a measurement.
{"material": "Pnma SrCaSi(100) on P-3m1 TiS₂(0001)", "family": "junctions of semiconductors and insulators", "design": {"substrate": "TiS2", "film": "SrCaSi", "fit": 1}, "method": "One abrupt interface between two stoichiometric slabs in vacuum, at 0 K, with the film strained to the substrate. Indices are on the axes of each space group's standard setting. Each crystal was relaxed beforehand in r²SCAN+rVV10 in VASP. The learned potential PET-MAD ranked its faces and endings, and with D3 chose the arrangement, and but for magnetic metals and some other magnets set the film's thinning and inner displacements and each slab's far face, which DFT holds as they are. r²SCAN+rVV10 in our DFT code (PAW, 480 eV, dipole correction) relaxed up to 6 Å on each side of the interface, and the same atoms of each slab alone, for up to three pairs of endings. The values are those of the pair with the highest work of separation less the cost of its two cuts, which is the potential's less what the bare slabs gain in DFT. Band edges are those of the unstrained bulk crystals in HSE06, plus any spin–orbit shift from r²SCAN in VASP, lined up by the atoms' potentials in each slab's middle, and followed to the interface along any field there.", "check_against_measurements": {"summary": "The valence offsets were compared with published measurements on 103 pairs, whatever face was measured, and the conduction offsets on 40, many of them derived from measured gaps. They were 0.91 and 0.93 eV off (root mean square). Half of the valence offsets were within 0.38 eV, but 19 missed by over 1 eV, and the worst by 3.9 eV. Sorted afterwards, those with a face that is said to be made neutral by a partly filled plane, or with a warning of a field, did no better than predicting no change, and those with a gap of over 6 eV were about 1.2 eV off. The work and the dipole are unchecked. About a fifth of the library was added after this comparison: most of its magnets, ordered alloys and semimetals, every crystal of over 24 atoms, and those with Pr, Nd or a noble gas.", "properties": {"valence offset": {"bar": "missed, with a mean error in a change of 0.92 eV, against a bar of 0.35 and 1.76 for predicting no change", "least_change_taken_as_resolved": "0.95 eV"}, "conduction offset": {"bar": "missed, with a mean error in a change of 0.70 eV, against a bar of 0.35 and 1.42 for predicting no change", "least_change_taken_as_resolved": "0.95 eV"}}}, "warnings": ["Nothing tests how far the two crystals would react in time, or whether this interface could be grown. Other faces, endings or oxygen contents can give very different values."], "caution": "Some of these results are doubtful; see the notes after them.", "substrate": {"formula": "TiS2", "space_group": "P-3m1", "lattice_lengths_A": [3.412, 3.412, 5.724], "face": "(0001)", "cells_in_the_ending": 1, "outer_planes_before_relaxing": "S, Ti at 1.4 Å, S at 2.8 Å", "on_the_relaxed_bare_face": "each element's outermost atom lies at a depth of 0.0 Å for S and 1.4 Å for Ti", "hse06_gap_eV": 0.61, "r2scan_rvv10_gap_without_spin_orbit_coupling_eV": 0.12, "spin_orbit_coupling_included": false, "bare_ionisation_energy_eV": 6.28, "bare_electron_affinity_eV": 5.67}, "film": {"formula": "SrCaSi", "space_group": "Pnma", "lattice_lengths_A": [8.066, 4.911, 9.105], "face": "(100)", "cells_in_the_ending": 1, "outer_planes_before_relaxing": "Sr, Ca at 1.0 Å, Si₂ at 1.8 Å, Ca at 2.7 Å", "on_the_relaxed_bare_face": "each element's outermost atom lies at a depth of 0.0 Å for Sr, 0.7 Å for Ca and 1.2 Å for Si", "note": "The lattice lengths are the unstrained crystal's, and the bare levels the strained film's.", "hse06_gap_eV": 0.84, "r2scan_rvv10_gap_without_spin_orbit_coupling_eV": 0.67, "spin_orbit_coupling_included": true, "bare_ionisation_energy_eV": 2.55, "bare_electron_affinity_eV": 1.71}, "fit": "2 cells of SrCaSi(100) on 9 of TiS₂(0001), with [010] along [11-20], in 90.7 Å² and 180 atoms; the film is strained by +4.2% and −2.6% in the plane and −0.2% along its normal", "values": {"valence_offset_eV": 0.01, "conduction_offset_eV": 0.24, "work_of_separation_J_per_m2": 1.33, "shortest_distance_across_A": 2.72, "interface_dipole_eV": -3.72, "alignment": "between types I and II, as the two valence edges are nearly level"}, "standard_errors": {}, "definitions": {"valence_offset_eV": "The film's valence edge less the substrate's.", "conduction_offset_eV": "The film's conduction edge less the substrate's.", "work_of_separation_J_per_m2": "The energy to part the interface into two relaxed slabs, with the film still strained.", "shortest_distance_across_A": "The shortest distance between an atom of the substrate and one of the film.", "interface_dipole_eV": "How far joining raises the film's levels against the substrate's, from where a common vacuum level puts them."}, "search": ["the learned potential PET-MAD, with D3's dispersion, relaxed 32 placings, and has a work of separation of 1.53 J/m² for this one", "TiS₂ ends, before relaxing and in one cell of its face, in S, Ti at 1.4 Å, S at 2.8 Å", "SrCaSi ends, before relaxing and in one cell of its face, in Sr, Ca at 1.0 Å, Si₂ at 1.8 Å, Ca at 2.7 Å"], "other_endings": [], "bonding": "shortest distance across 2.72 Å (Ca–S, the film's atom first); contacts within 1.17 times their covalent radii and 0.7 Å of both atoms' shortest: Ca–S 6.6 per nm² at 2.72–3.25 Å, Sr–S 6.6 per nm² at 2.82–3.09 Å", "structure": {"cell_A": [[10.237, 0.0, 0.0], [-5.118, 8.865, 0.0], [0.0, 0.0, 60.48]], "symbols": "S Ti S S Ti S S Ti S S Ti S S Ti S S Ti S S Ti S S Ti S S Ti S S Ti S S Ti S S Ti S S Ti S S Ti S S Ti S S Ti S S Ti S S Ti S S Ti S S Ti S S Ti S S Ti S S Ti S S Ti S S Ti S S Ti S S Ti S S Ti S S Ti S S Ti S S Ti S S Ti S S Ti S S Ti S S Ti S S Ti S Sr Ca Si Si Ca Sr Sr Ca Si Si Ca Sr Sr Ca Si Si Ca Sr Sr Ca Si Si Ca Sr Sr Ca Si Si Ca Sr Sr Ca Si Si Ca Sr Sr Ca Si Si Ca Sr Sr Ca Si Si Ca Sr Sr Ca Si Si Ca Sr Sr Ca Si Si Ca Sr Sr Ca Si Si Ca Sr Sr Ca Si Si Ca Sr", "substrate_atoms": 108, "positions_from_the_learned_potential_A": [[1.7, 0.98, 7.5], [5.11, 8.85, 8.91], [-0.0, 1.97, 10.31], [1.71, 0.98, 13.22], [0.0, 0.0, 14.63], [-0.0, 1.97, 16.04], [1.71, 0.98, 18.95], [0.0, 0.0, 20.35], [-0.0, 1.97, 21.76], [1.72, 0.99, 24.69], [0.01, 0.01, 26.04], [-0.0, 1.94, 27.53], [-0.0, 3.93, 7.5], [8.53, 2.94, 8.91], [-1.71, 4.92, 10.31], [-0.0, 3.94, 13.22], [8.53, 2.96, 14.63], [-1.71, 4.93, 16.04], [-0.0, 3.94, 18.95], [8.53, 2.96, 20.35], [-1.71, 4.93, 21.76], [0.04, 3.94, 24.67], [-1.69, 2.96, 26.01], [-1.68, 4.98, 27.44], [-1.71, 6.89, 7.5], [6.82, 5.9, 8.91], [-3.41, 7.88, 10.31], [-1.71, 6.9, 13.22], [6.82, 5.91, 14.63], [-3.41, 7.88, 16.04], [-1.71, 6.9, 18.95], [6.82, 5.91, 20.35], [-3.41, 7.88, 21.76], [-1.68, 6.91, 24.65], [-3.39, 5.93, 26.02], [-3.38, 7.89, 27.57], [5.12, 0.98, 7.5], [-1.71, 8.85, 8.91], [3.41, 1.97, 10.31], [5.12, 0.98, 13.22], [3.41, -0.0, 14.63], [3.41, 1.97, 16.04], [5.12, 0.98, 18.95], [3.41, -0.0, 20.35], [3.41, 1.97, 21.76], [5.13, 1.0, 24.67], [-1.67, 8.85, 26.04], [3.44, 1.92, 27.53], [3.41, 3.93, 7.5], [1.7, 2.94, 8.91], [1.7, 4.92, 10.31], [3.41, 3.94, 13.22], [1.71, 2.96, 14.63], [1.71, 4.93, 16.04], [3.41, 3.94, 18.95], [1.71, 2.96, 20.35], [1.71, 4.93, 21.76], [3.43, 3.93, 24.71], [1.7, 2.96, 26.08], [1.69, 4.93, 27.55], [1.7, 6.89, 7.5], [-0.0, 5.9, 8.91], [-0.0, 7.88, 10.31], [1.71, 6.9, 13.22], [-0.0, 5.91, 14.63], [-0.0, 7.88, 16.04], [1.71, 6.9, 18.95], [-0.0, 5.91, 20.35], [-0.0, 7.88, 21.76], [1.74, 6.91, 24.68], [0.04, 5.92, 26.04], [0.03, 7.88, 27.51], [8.53, 0.98, 7.5], [1.7, 8.85, 8.91], [6.82, 1.97, 10.31], [8.53, 0.98, 13.22], [6.82, -0.0, 14.63], [6.82, 1.97, 16.04], [8.53, 0.98, 18.95], [6.82, -0.0, 20.35], [6.82, 1.97, 21.76], [8.55, 0.98, 24.65], [6.84, 0.04, 26.05], [6.86, 1.99, 27.53], [6.82, 3.93, 7.5], [5.11, 2.94, 8.91], [5.12, 4.92, 10.31], [6.82, 3.94, 13.22], [5.12, 2.96, 14.63], [5.12, 4.93, 16.04], [6.82, 3.94, 18.95], [5.12, 2.96, 20.35], [5.12, 4.93, 21.76], [6.83, 3.95, 24.65], [5.18, 2.96, 26.07], [5.19, 4.96, 27.52], [5.12, 6.89, 7.5], [3.41, 5.9, 8.91], [3.41, 7.88, 10.31], [5.12, 6.9, 13.22], [3.41, 5.91, 14.63], [3.41, 7.88, 16.04], [5.12, 6.9, 18.95], [3.41, 5.91, 20.35], [3.41, 7.88, 21.76], [5.12, 6.9, 24.67], [3.42, 5.9, 26.06], [3.39, 7.88, 27.49], [1.11, 7.13, 52.98], [6.22, 1.97, 52.3], [3.67, 0.06, 51.76], [6.22, 4.6, 51.1], [-1.45, 6.0, 50.6], [3.67, 2.58, 49.61], [1.1, 8.21, 49.26], [6.23, 4.71, 48.14], [-1.45, 6.26, 47.56], [6.23, 1.83, 47.25], [3.66, 0.28, 46.59], [3.66, 3.79, 45.55], [1.1, 7.02, 45.23], [6.22, 1.66, 44.19], [3.65, 0.11, 43.53], [6.21, 4.54, 43.22], [-1.46, 6.09, 42.57], [3.66, 2.58, 41.52], [1.1, 8.22, 41.21], [6.21, 4.72, 40.16], [-1.45, 6.26, 39.51], [6.23, 1.83, 39.2], [3.66, 0.28, 38.54], [3.66, 3.79, 37.5], [1.1, 7.02, 37.18], [6.22, 1.66, 36.14], [3.65, 0.11, 35.48], [6.21, 4.54, 35.17], [-1.43, 6.1, 34.55], [3.62, 2.52, 33.34], [1.17, 8.28, 32.85], [6.22, 4.95, 32.07], [-1.49, 6.42, 31.64], [6.07, 2.1, 31.35], [-1.39, 8.86, 29.77], [3.55, 3.9, 29.62], [-4.01, 7.13, 52.98], [1.11, 1.97, 52.3], [8.79, 0.06, 51.76], [1.1, 4.6, 51.1], [3.67, 6.0, 50.6], [-1.45, 2.58, 49.61], [-4.01, 8.21, 49.26], [1.11, 4.71, 48.14], [3.67, 6.26, 47.56], [1.11, 1.83, 47.25], [8.77, 0.28, 46.59], [-1.46, 3.79, 45.55], [-4.02, 7.02, 45.23], [1.1, 1.66, 44.19], [8.77, 0.11, 43.53], [1.09, 4.54, 43.22], [3.66, 6.09, 42.57], [-1.46, 2.58, 41.52], [-4.02, 8.22, 41.21], [1.09, 4.72, 40.16], [3.67, 6.26, 39.51], [1.11, 1.83, 39.2], [8.77, 0.28, 38.54], [-1.46, 3.79, 37.5], [-4.02, 7.02, 37.18], [1.1, 1.66, 36.14], [8.77, 0.11, 35.48], [1.09, 4.54, 35.17], [3.63, 6.1, 34.57], [8.77, 2.48, 33.35], [-3.96, 8.27, 33.13], [1.05, 4.86, 32.05], [3.67, 6.41, 31.69], [1.13, 1.93, 31.29], [4.95, 8.36, 29.68], [-1.59, 3.28, 29.68]], "relaxed_positions_A": [[1.7, 0.98, 7.5], [5.11, 8.85, 8.91], [-0.0, 1.97, 10.31], [1.71, 0.98, 13.22], [0.0, 0.0, 14.63], [0.0, 1.97, 16.04], [1.71, 0.98, 18.95], [0.0, 0.0, 20.35], [0.0, 1.97, 21.76], [1.73, 0.99, 24.7], [0.0, 0.02, 26.05], [0.01, 1.94, 27.55], [-0.0, 3.93, 7.5], [8.53, 2.94, 8.91], [-1.71, 4.92, 10.31], [0.0, 3.94, 13.22], [8.53, 2.96, 14.63], [-1.71, 4.93, 16.04], [0.0, 3.94, 18.95], [8.53, 2.96, 20.35], [-1.71, 4.93, 21.76], [0.03, 3.93, 24.68], [-1.7, 2.95, 26.04], [-1.69, 4.99, 27.45], [-1.71, 6.89, 7.5], [6.82, 5.9, 8.91], [-3.41, 7.88, 10.31], [-1.71, 6.9, 13.22], [6.82, 5.91, 14.63], [-3.41, 7.88, 16.04], [-1.71, 6.9, 18.95], [6.82, 5.91, 20.35], [-3.41, 7.88, 21.76], [-1.68, 6.91, 24.65], [-3.4, 5.93, 26.02], [-3.38, 7.88, 27.57], [5.12, 0.98, 7.5], [-1.71, 8.85, 8.91], [3.41, 1.97, 10.31], [5.12, 0.98, 13.22], [3.41, 0.0, 14.63], [3.41, 1.97, 16.04], [5.12, 0.98, 18.95], [3.41, 0.0, 20.35], [3.41, 1.97, 21.76], [5.14, 1.0, 24.67], [-1.67, 8.86, 26.04], [3.45, 1.92, 27.54], [3.41, 3.93, 7.5], [1.7, 2.94, 8.91], [1.7, 4.92, 10.31], [3.41, 3.94, 13.22], [1.71, 2.96, 14.63], [1.71, 4.93, 16.04], [3.41, 3.94, 18.95], [1.71, 2.96, 20.35], [1.71, 4.93, 21.76], [3.43, 3.92, 24.71], [1.7, 2.97, 26.08], [1.7, 4.94, 27.54], [1.7, 6.89, 7.5], [-0.0, 5.9, 8.91], [-0.0, 7.88, 10.31], [1.71, 6.9, 13.22], [0.0, 5.91, 14.63], [0.0, 7.88, 16.04], [1.71, 6.9, 18.95], [0.0, 5.91, 20.35], [0.0, 7.88, 21.76], [1.74, 6.91, 24.68], [0.03, 5.92, 26.03], [0.03, 7.88, 27.52], [8.53, 0.98, 7.5], [1.7, 8.85, 8.91], [6.82, 1.97, 10.31], [8.53, 0.98, 13.22], [6.82, 0.0, 14.63], [6.82, 1.97, 16.04], [8.53, 0.98, 18.95], [6.82, 0.0, 20.35], [6.82, 1.97, 21.76], [8.55, 0.99, 24.66], [6.83, 0.04, 26.06], [6.85, 1.98, 27.55], [6.82, 3.93, 7.5], [5.11, 2.94, 8.91], [5.12, 4.92, 10.31], [6.82, 3.94, 13.22], [5.12, 2.96, 14.63], [5.12, 4.93, 16.04], [6.82, 3.94, 18.95], [5.12, 2.96, 20.35], [5.12, 4.93, 21.76], [6.84, 3.95, 24.65], [5.17, 2.97, 26.07], [5.19, 4.96, 27.51], [5.12, 6.89, 7.5], [3.41, 5.9, 8.91], [3.41, 7.88, 10.31], [5.12, 6.9, 13.22], [3.41, 5.91, 14.63], [3.41, 7.88, 16.04], [5.12, 6.9, 18.95], [3.41, 5.91, 20.35], [3.41, 7.88, 21.76], [5.12, 6.91, 24.67], [3.42, 5.9, 26.05], [3.39, 7.88, 27.5], [1.1, 7.09, 52.96], [6.22, 1.94, 52.27], [3.66, 0.03, 51.74], [6.21, 4.57, 51.08], [-1.46, 5.97, 50.58], [3.66, 2.55, 49.59], [1.1, 8.18, 49.23], [6.22, 4.68, 48.11], [-1.45, 6.23, 47.53], [6.22, 1.8, 47.22], [3.65, 0.25, 46.57], [3.65, 3.76, 45.52], [1.09, 6.98, 45.21], [6.21, 1.63, 44.16], [3.64, 0.08, 43.51], [6.2, 4.51, 43.2], [-1.47, 6.06, 42.54], [3.65, 2.55, 41.49], [1.09, 8.19, 41.18], [6.21, 4.68, 40.14], [-1.45, 6.23, 39.48], [6.22, 1.8, 39.17], [3.65, 0.25, 38.51], [3.65, 3.76, 37.47], [1.09, 6.98, 37.15], [6.21, 1.63, 36.11], [3.64, 0.08, 35.45], [6.2, 4.51, 35.15], [-1.43, 6.09, 34.54], [3.6, 2.54, 33.34], [1.17, 8.27, 32.85], [6.22, 4.96, 32.03], [-1.48, 6.41, 31.63], [6.04, 2.12, 31.31], [-1.41, 8.86, 29.77], [3.53, 3.9, 29.61], [-4.02, 7.09, 52.96], [1.1, 1.94, 52.27], [8.78, 0.03, 51.74], [1.09, 4.57, 51.08], [3.66, 5.97, 50.58], [-1.46, 2.55, 49.59], [-4.02, 8.18, 49.23], [1.1, 4.68, 48.11], [3.66, 6.23, 47.53], [1.11, 1.8, 47.22], [8.77, 0.25, 46.57], [-1.47, 3.76, 45.52], [-4.03, 6.98, 45.21], [1.1, 1.63, 44.16], [8.76, 0.08, 43.51], [1.08, 4.51, 43.2], [3.65, 6.06, 42.54], [-1.47, 2.55, 41.49], [-4.02, 8.19, 41.18], [1.09, 4.68, 40.14], [3.66, 6.23, 39.48], [1.11, 1.8, 39.17], [8.77, 0.25, 38.51], [-1.47, 3.76, 37.47], [-4.03, 6.98, 37.15], [1.1, 1.63, 36.11], [8.76, 0.08, 35.45], [1.08, 4.51, 35.15], [3.62, 6.09, 34.56], [8.77, 2.5, 33.36], [-3.99, 8.26, 33.12], [1.05, 4.87, 32.05], [3.67, 6.41, 31.67], [1.12, 1.93, 31.22], [4.96, 8.34, 29.67], [-1.57, 3.28, 29.69]], "largest_force_eV_per_A": 0.03}, "notes_on_the_results": {"warnings": ["The joined cell has next to no gap in r²SCAN, so the offsets depend on how the states there are filled.", "The joined cell has rearranged, moving an atom of Ca in SrCaSi by 1.7 Å, and another search could end elsewhere."]}, "run_times": ["structure search with the learned potential PET-MAD and D3 (180 atoms): 278 s on 16 vCPUs (AMD EPYC).", "r²SCAN+rVV10 potentials and edges of a bulk crystal in our DFT code, 2 runs (3 to 12 atoms): 6 to 9 s each on 16 vCPUs (AMD EPYC, Intel Xeon).", "HSE06 band edges of a bulk crystal in our DFT code, 2 runs (3 to 12 atoms): 9 to 12 s each on 16 vCPUs (AMD EPYC, Intel Xeon).", "r²SCAN+rVV10 relaxation of a slab in our DFT code, 3 runs (72 to 180 atoms): 33 to 368 s each on 16 vCPUs (AMD EPYC, Intel Xeon).", "r²SCAN+rVV10 single point of a slab in our DFT code (180 atoms): 289 s on 60 vCPUs (Intel Xeon).", "r²SCAN+rVV10 single point of a slab in our DFT code, 2 runs (72 to 108 atoms): 53 to 98 s each on 16 vCPUs (AMD EPYC, Intel Xeon)."]}